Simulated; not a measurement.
{"film": "amorphous Ga–Zn oxide (Ga:Zn = 1:1)", "defect": "one H in an oxygen vacancy", "series": "Single H atoms in oxygen vacancies in amorphous Ga–Zn oxide (Ga:Zn = 1:1), from site to site", "method": "Plane-wave PAW DFT in our DFT code, at the one k-point (¼, ¼, ¼) and at the film's own fixed lattice. r²SCAN found the structures, with the middle of a smooth cutoff at 330 eV in the searches and then at 540 eV. HSE06, DD-PBE0 and HISS are single points at those structures, at 510 eV. DD-PBE0 has 1/ε∞ = 0.306 of exact exchange, by the film's calculated ε∞, and HISS is a double range-separated hybrid. An even number of electrons was relaxed without spin, and then tested for a lower magnetic state in r²SCAN, but in the hybrids only at saddles with a narrow gap. \"HSE06, relaxed\" is no single point, but has each structure converged again in HSE06. At each charge DFT relaxed starting structures about the site, and for a full shell that stayed there a learned potential proposed more. The lowest form at the site was taken, which needn't be the lowest in the cell. Where hops were searched, it then settled, step by step, into any lower minimum that it reaches with its electrons kept, either over less than 0.2 eV or, if that minimum is no hop away, by a way no higher than its lowest hop. Values are for the settled form unless they say otherwise. Only forms with the H on metal were searched, and a hydroxyl beside trapped electrons may lie lower. Further electrons count as the defect's if a metal within 4.2 Å of the H has a good share of them, so their trap may be a new bond beside it. Some starts at −1 moved metals or an O by 1 to 3 Å to make room for one, and how fast such a form arises is unknown. The learned potential followed up only the first round of those starts, and only where that gave a new or lower form. A hop moves an O or H by over 1.5 Å to another site, or changes what an H is bonded to. It keeps any trapped electrons at every minimum and saddle on its way, and in r²SCAN has a barrier back of at least 0.15 eV. Its barrier is r²SCAN's highest saddle over the start, with no zero-point energy or correction for images. Where it has several, those within 0.1 eV of that one were tested too, and some lower ones, as where its prefactor is large. Its rate adds the waiting time over any of them that lengthens the wait by a quarter or more in some method. An untested one may still be the slowest. A rate is along that one way, and counts no time in any minimum but the start. A hop's end may fall further. A single hop may be undone, so these aren't the activation energies of diffusion. Climbing-image nudged elastic bands (NEBs) ran towards the likeliest neighbouring minima. A saddle was sought at each hump, and any that converged was relaxed down both sides, until saddles, or NEBs with no hump, joined the two ends, or a few rounds had run. The lowest hops found are given, with each sort of end in turn. Rates are from harmonic transition-state theory with quantum modes and no thermal expansion, times Skodje and Truhlar's tunnelling factor for a parabolic barrier. A prefactor is one saddle's rate divided by exp(−barrier/kT), so it includes the zero-point energy, which the barrier leaves out. Every method's rate has r²SCAN's prefactor, in which any other mode within 15 cm⁻¹ of zero counts as 15. The modes are the whole cell's, at the lower cutoff. Structures and charges are r²SCAN's. In, Ga and Zn count as bonded to O within 2.65, 2.35 and 2.5 Å, and to H within 2.45, 2.2 and 2.25. A bond to O is broken or made if it passes that by 0.15 Å on both sides. Coordinates are in Å from the O, the vacant site, the H or the middle of two H.", "film's_making": "The film is modelled by 8 cubic, periodic and stoichiometric cells of 162 atoms, with no surface and no hydrogen of their own. A learned potential cooled each from a melt, at 10 K/ps from 1,900 to 700 K, at no pressure. r²SCAN relaxed the cells to zero pressure, though a cube keeps a shear stress of about 1 GPa, and aged them: it put a vacancy (neutral, and +2) or a proton at each O, or a hydride beside each metal atom, relaxed, undid that and relaxed again, and kept any form that was over 0.04 eV lower with no O–O or metal–metal bond. A wider search can still find lower ones. A sputtered or ALD film isn't made so, and its structure may differ.", "known_errors": "At 34 sites r²SCAN's search was repeated with twice the effort and another seed. Of their 50 lowest barriers, 37 stayed within 0.05 eV. The rest moved by a median of 24%, and three several-fold, mostly as the defect began in another form. At the full cutoff and with opposite finite differences, 12 hops' r²SCAN prefactors moved by 0.08 of a decade (root mean square; 20%), but the harmonic approximation itself wasn't tested. Converged again in cells eight times as large, in r²SCAN at the lower cutoff, 61 barriers moved by 0.10 eV (root mean square; 12% of their mean), and most where the defect rearranges the film widely. Nine more had saddles whose filled level lay over r²SCAN's conduction edge or within 0.3 eV of it, and at least four of those ionised. Even with their electrons kept at the defect, the nine fell by 25% on average (17% in HSE06 at those structures), and two by over 75%. At the same structures, 31 r²SCAN barriers differed in VASP by 0.05 eV (root mean square; 6%). Against the RPA at the same structures, 36 barriers of defects with H were on average 12% lower in r²SCAN, and 7 to 8% in HSE06 and DD-PBE0, while HISS's scattered by 12%. For 24 of bare vacancies, the root mean square difference was 5% in HSE06 and DD-PBE0, 10% in r²SCAN and 14% in HISS.", "lab_check": "We found no measured barrier or rate that is known to be this defect's, so these values are unchecked. Models of films' anneals and transistors' drift that were built on like calculations have missed their tests against measurements.", "cell": {"atoms": "Ga36 Zn36 O90", "side_Å": 12.69, "film's_density_g/cm³": 5.17}, "site": "cell 7, site 82 (GaZn2), an O that was chosen at random, apart from its cell's others", "charges": [{"charge": "+1", "start": {"vacant_O_site_in_the_perfect_film": {"its_metals_(and_how_many_O_each_has)": "Ga at 1.84 Å (4 O), Zn at 1.94 Å (4 O), Zn at 1.99 Å (5 O)", "Bader_charge_e": -1.28, "electron's_potential_energy_over_the_mean_at_O_eV": 0.25}, "hydrogen_is": "H on metal", "hydrogen": [{"nearest_O_Å": 2.515, "its_metals": "Zn at 1.65 Å (3 O), Ga at 1.78 Å (4 O)", "Bader_charge_e": -0.46}]}, "search": "36 relaxations at neighbouring places, 18 NEBs and 19 saddles", "hops": [{"hop": "H moves among the metals", "saddles_on_the_way": 2, "H_moves_Å": [2.0], "film's_change": {"furthest_move": "O by 1.46 Å", "move_over_0.5_Å": "2 O and 1 Ga", "bonds_broken": "1 Ga–O and 1 Zn–O", "bonds_made": "1 Ga–O and 1 Zn–O"}, "saddle": {"its_unstable_mode_moves_most": "O", "hydrogen": [{"nearest_O_Å": 2.467, "its_metals": "Ga at 1.56 Å (3 O)", "Bader_charge_e": -0.41}], "moving_O's_metals": "Ga at 1.85 Å (3 O), Ga at 1.88 Å (5 O), Zn at 1.96 Å (4 O)", "atoms_within_3.5_Å_of_the_moving_O_xyz": "O 0.00 0.00 0.00; Ga -0.35 -1.77 0.40; Ga -0.67 1.74 -0.20; Zn 1.76 0.24 -0.84; O 0.97 2.07 -1.18; H 0.76 -2.44 -0.46; O -2.48 1.02 0.45; O 0.01 -1.85 2.22; Zn -0.04 -0.04 3.04; O 2.93 1.03 0.51; O -2.05 -2.47 0.17; Zn -1.45 -0.62 -2.99; O -1.72 2.40 -1.65; O -0.64 3.27 0.89", "imaginary_wavenumber_cm⁻¹": 63}, "end": {"hydrogen_is": "H on metal", "hydrogen": [{"nearest_O_Å": 2.498, "its_metals": "Ga at 1.56 Å (3 O)", "Bader_charge_e": -0.4}]}, "end_over_the_start_eV": {"r²SCAN": 0.15, "HSE06": 0.13, "DD-PBE0": 0.12, "HISS": 0.09, "HSE06, relaxed": 0.13}, "barrier_eV": {"r²SCAN": 0.41, "HSE06": 0.39, "DD-PBE0": 0.36, "HISS": 0.3, "HSE06, relaxed": 0.39}, "barrier's_range_across_methods": {"eV": 0.12, "percent_of_their_mean": 32}, "zero-point_change_eV": 0.02, "rates": {"100 °C": {"prefactor_THz": 1.9, "log10_of_the_rate_per_second": {"r²SCAN": 6.7, "HSE06": 7.1, "DD-PBE0": 7.4, "HISS": 8.3, "HSE06, relaxed": 7.1}, "range_in_decades": 1.6, "H's_rate_over_D's": 1.0}, "250 °C": {"prefactor_THz": 2.4, "log10_of_the_rate_per_second": {"r²SCAN": 8.4, "HSE06": 8.7, "DD-PBE0": 8.9, "HISS": 9.5, "HSE06, relaxed": 8.6}, "range_in_decades": 1.1, "H's_rate_over_D's": 1.0}, "400 °C": {"prefactor_THz": 2.6, "log10_of_the_rate_per_second": {"r²SCAN": 9.3, "HSE06": 9.5, "DD-PBE0": 9.7, "HISS": 10.2, "HSE06, relaxed": 9.5}, "range_in_decades": 0.9, "H's_rate_over_D's": 1.0}}}, {"hop": "H moves among the metals", "saddles_on_the_way": 1, "H_moves_Å": [4.01], "film's_change": {"furthest_move": "O by 1.17 Å", "move_over_0.5_Å": "1 O", "bonds_broken": "1 Zn–O"}, "saddle": {"its_unstable_mode_moves_most": "H", "hydrogen": [{"nearest_O_Å": 2.341, "its_metals": "Ga at 1.75 Å (4 O), Zn at 2.00 Å (3 O)", "Bader_charge_e": -0.5}], "atoms_within_3.5_Å_of_the_moving_H_xyz": "H 0.00 0.00 0.00; Ga 1.41 1.04 0.06; Zn -1.23 1.43 0.66; Ga -1.57 -1.31 -0.93; O -2.30 -0.21 0.40; O 2.25 -0.79 0.29; O 0.18 2.48 0.08; Zn 1.64 -1.19 -1.54; O 1.85 0.81 -1.78; O -0.16 -1.79 -2.20; Ga 1.83 -2.06 1.54; O -1.21 -2.96 -0.14; O 0.13 -2.29 2.27; Zn 0.51 1.26 -3.09; O 2.71 1.58 1.30; Zn -2.50 -1.02 2.21", "imaginary_wavenumber_cm⁻¹": 219}, "end": {"hydrogen_is": "H on metal", "hydrogen": [{"nearest_O_Å": 2.5, "its_metals": "Ga at 1.63 Å (4 O), Zn at 2.22 Å (4 O)", "Bader_charge_e": -0.47}]}, "end_over_the_start_eV": {"r²SCAN": 0.4, "HSE06": 0.38, "DD-PBE0": 0.36, "HISS": 0.35, "HSE06, relaxed": 0.38}, "barrier_eV": {"r²SCAN": 1.29, "HSE06": 1.29, "DD-PBE0": 1.3, "HISS": 1.37, "HSE06, relaxed": 1.3}, "barrier's_range_across_methods": {"eV": 0.08, "percent_of_their_mean": 6}, "zero-point_change_eV": -0.04, "rates": {"100 °C": {"prefactor_THz": 8.6, "log10_of_the_rate_per_second": {"r²SCAN": -4.4, "HSE06": -4.5, "DD-PBE0": -4.6, "HISS": -5.6, "HSE06, relaxed": -4.6}, "range_in_decades": 1.1, "H's_rate_over_D's": 1.4}, "250 °C": {"prefactor_THz": 7.2, "log10_of_the_rate_per_second": {"r²SCAN": 0.5, "HSE06": 0.4, "DD-PBE0": 0.4, "HISS": -0.3, "HSE06, relaxed": 0.4}, "range_in_decades": 0.8, "H's_rate_over_D's": 1.3}, "400 °C": {"prefactor_THz": 6.6, "log10_of_the_rate_per_second": {"r²SCAN": 3.2, "HSE06": 3.1, "DD-PBE0": 3.1, "HISS": 2.6, "HSE06, relaxed": 3.1}, "range_in_decades": 0.6, "H's_rate_over_D's": 1.2}}}, {"hop": "from H on metal to a hydroxyl", "saddles_on_the_way": 2, "H_moves_Å": [2.32], "film's_change": {"furthest_move": "Ga by 0.69 Å", "move_over_0.5_Å": "1 Ga and 1 O", "bonds_broken": "1 Ga–O", "bonds_made": "1 Ga–O"}, "saddle": {"its_unstable_mode_moves_most": "H", "hydrogen": [{"nearest_O_Å": 1.277, "next_O_Å": 2.58, "between_those_O_Å": 3.43, "nearest_O's_metals": "Ga at 1.91 Å (4 O), Ga at 1.98 Å (4 O), Zn at 2.00 Å (4 O)", "Bader_charge_e": 0.18}], "atoms_within_3.5_Å_of_the_moving_H_xyz": "H 0.00 0.00 0.00; O 0.09 -1.21 -0.41; Ga -0.29 1.40 1.18; Ga 1.76 -0.93 -1.29; Zn 0.55 -2.10 1.32; O -2.15 0.93 1.09; Zn -2.59 0.14 -0.58; O 1.30 0.36 -2.50; Ga -1.25 -2.45 -1.20; O 3.09 -0.73 -0.05; O 0.07 1.12 3.01; O -2.04 0.80 -2.39; O 1.88 -1.36 2.53; O -2.86 -1.82 -0.54; Zn -1.31 2.50 -2.05", "imaginary_wavenumber_cm⁻¹": 1231}, "end": {"hydrogen_is": "a hydroxyl", "hydrogen": [{"nearest_O_Å": 0.975, "next_O_Å": 2.36, "between_those_O_Å": 3.19, "nearest_O's_metals": "Ga at 1.97 Å (4 O), Zn at 2.04 Å (4 O), Ga at 2.10 Å (4 O)", "Bader_charge_e": 0.57}], "trapped_electrons": {"of_the_highest_filled_level": "Ga with 3 O has 21% (and gains 0.74 e), Zn with 3 O has 17% (and gains 0.40 e)", "closest_of_those_metals": "Ga–Zn at 2.58 Å, against 3.11 in the perfect film"}}, "end_over_the_start_eV": {"r²SCAN": 0.77, "HSE06": 0.75, "DD-PBE0": 0.81, "HISS": 0.96, "HSE06, relaxed": 0.75}, "barrier_eV": {"r²SCAN": 1.53, "HSE06": 1.6, "DD-PBE0": 1.66, "HISS": 1.8, "HSE06, relaxed": 1.6}, "barrier's_range_across_methods": {"eV": 0.26, "percent_of_their_mean": 16}, "zero-point_change_eV": -0.08, "rates": {"100 °C": {"prefactor_THz": 1100.0, "log10_of_the_rate_per_second": {"r²SCAN": -5.7, "HSE06": -6.5, "DD-PBE0": -7.4, "HISS": -9.2, "HSE06, relaxed": -6.5}, "range_in_decades": 3.6, "H's_rate_over_D's": 3.8}, "250 °C": {"prefactor_THz": 360.0, "log10_of_the_rate_per_second": {"r²SCAN": -0.2, "HSE06": -0.8, "DD-PBE0": -1.5, "HISS": -2.7, "HSE06, relaxed": -0.8}, "range_in_decades": 2.5, "H's_rate_over_D's": 2.2}, "400 °C": {"prefactor_THz": 250.0, "log10_of_the_rate_per_second": {"r²SCAN": 2.9, "HSE06": 2.4, "DD-PBE0": 1.9, "HISS": 0.9, "HSE06, relaxed": 2.4}, "range_in_decades": 2.0, "H's_rate_over_D's": 1.8}}}]}], "note_on_the_runs": "A run of rough relaxations has up to four, with the time of all and the steps of the longest.", "run_times": ["rough r²SCAN relaxations of a search, in our DFT code, 9 runs (162 atoms): 467 to 1,538 s each on 4 vCPUs (AMD EPYC, Intel Xeon).", "rough r²SCAN bands, with their saddles and descents, in our DFT code, 18 runs (162 atoms): 386 to 2,223 s each on 4 vCPUs (AMD EPYC, Intel Xeon).", "r²SCAN saddle search and single point, in our DFT code, 3 runs (162 atoms): 180 to 213 s each on 8 vCPUs (AMD EPYC).", "single points in HSE06, DD-PBE0, HISS, with the search for lower states, in our DFT code, 6 runs (162 atoms): 38 to 67 s each on one H100.", "HSE06 saddle search and single point, in our DFT code, 3 runs (162 atoms): 23 to 43 s each on one H100.", "r²SCAN relaxation and single point, in our DFT code, 3 runs (162 atoms): 157 to 679 s each on 8 vCPUs (AMD EPYC, Intel Xeon).", "HSE06 relaxation and single point, in our DFT code, 3 runs (162 atoms): 20 to 47 s each on one H100.", "the whole cell's rough r²SCAN force constants, by finite differences, in our DFT code, 5 runs (162 atoms): 174 to 222 s each on one H100.", "single points in r²SCAN, HSE06, DD-PBE0, HISS, with the search for lower states, in our DFT code, 2 runs (162 atoms): 43 to 50 s each on one H100."]}